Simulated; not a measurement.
{"material": "P-3m1 SrZn₂P₂(0001) on P-3m1 TiS₂(0001)", "family": "junctions of semiconductors and insulators", "design": {"substrate": "TiS2", "film": "SrZn2P2", "fit": 1}, "method": "One abrupt interface between two stoichiometric slabs in vacuum, at 0 K, with the film strained to the substrate. Indices are on the axes of each space group's standard setting. Each crystal was relaxed beforehand in r²SCAN+rVV10 in VASP. The learned potential PET-MAD ranked its faces and endings, and with D3 chose the arrangement, and but for magnetic metals and some other magnets set the film's thinning and inner displacements and each slab's far face, which DFT holds as they are. r²SCAN+rVV10 in our DFT code (PAW, 480 eV, dipole correction) relaxed up to 6 Å on each side of the interface, and the same atoms of each slab alone, for up to three pairs of endings. The values are those of the pair with the highest work of separation less the cost of its two cuts, which is the potential's less what the bare slabs gain in DFT. Band edges are those of the unstrained bulk crystals in HSE06, plus any spin–orbit shift from r²SCAN in VASP, lined up by the atoms' potentials in each slab's middle, and followed to the interface along any field there.", "check_against_measurements": {"summary": "The valence offsets were compared with published measurements on 103 pairs, whatever face was measured, and the conduction offsets on 40, many of them derived from measured gaps. They were 0.91 and 0.93 eV off (root mean square). Half of the valence offsets were within 0.38 eV, but 19 missed by over 1 eV, and the worst by 3.9 eV. Sorted afterwards, those with a face that is said to be made neutral by a partly filled plane, or with a warning of a field, did no better than predicting no change, and those with a gap of over 6 eV were about 1.2 eV off. The work and the dipole are unchecked. About a fifth of the library was added after this comparison: most of its magnets, ordered alloys and semimetals, every crystal of over 24 atoms, and those with Pr, Nd or a noble gas.", "properties": {"valence offset": {"bar": "missed, with a mean error in a change of 0.92 eV, against a bar of 0.35 and 1.76 for predicting no change", "least_change_taken_as_resolved": "0.95 eV"}, "conduction offset": {"bar": "missed, with a mean error in a change of 0.70 eV, against a bar of 0.35 and 1.42 for predicting no change", "least_change_taken_as_resolved": "0.95 eV"}}}, "warnings": ["Nothing tests how far the two crystals would react in time, or whether this interface could be grown. Other faces, endings or oxygen contents can give very different values."], "caution": "Some of these results are doubtful; see the notes after them.", "substrate": {"formula": "TiS2", "space_group": "P-3m1", "lattice_lengths_A": [3.412, 3.412, 5.724], "face": "(0001)", "cells_in_the_ending": 1, "outer_planes_before_relaxing": "S, Ti at 1.4 Å, S at 2.8 Å", "on_the_relaxed_bare_face": "each element's outermost atom lies at a depth of 0.0 Å for S and 1.4 Å for Ti", "hse06_gap_eV": 0.61, "r2scan_rvv10_gap_without_spin_orbit_coupling_eV": 0.12, "spin_orbit_coupling_included": false, "bare_ionisation_energy_eV": 6.28, "bare_electron_affinity_eV": 5.67}, "film": {"formula": "SrZn2P2", "space_group": "P-3m1", "lattice_lengths_A": [4.068, 4.068, 7.079], "face": "(0001)", "cells_in_the_ending": 1, "outer_planes_before_relaxing": "Zn, P at 0.7 Å, Sr at 2.6 Å", "on_the_relaxed_bare_face": "each element's outermost atom lies at a depth of 0.0 Å for Zn, 0.4 Å for P and 2.5 Å for Sr", "note": "The lattice lengths are the unstrained crystal's, and the bare levels the strained film's.", "hse06_gap_eV": 1.45, "r2scan_rvv10_gap_without_spin_orbit_coupling_eV": 1.05, "spin_orbit_coupling_included": true, "bare_ionisation_energy_eV": 4.84, "bare_electron_affinity_eV": 3.4}, "fit": "3 cells of SrZn₂P₂(0001) on 4 of TiS₂(0001), with [01-10] along [11-20], in 40.3 Å² and 108 atoms; the film is strained by −3.1% and −3.1% in the plane and +1.9% along its normal", "values": {"valence_offset_eV": 0.04, "conduction_offset_eV": 0.87, "work_of_separation_J_per_m2": 0.58, "shortest_distance_across_A": 2.63, "interface_dipole_eV": -1.4, "alignment": "between types I and II, as the two valence edges are nearly level"}, "standard_errors": {"valence_offset_eV": 0.2, "conduction_offset_eV": 0.2, "interface_dipole_eV": 0.2}, "definitions": {"valence_offset_eV": "The film's valence edge less the substrate's.", "conduction_offset_eV": "The film's conduction edge less the substrate's.", "work_of_separation_J_per_m2": "The energy to part the interface into two relaxed slabs, with the film still strained.", "shortest_distance_across_A": "The shortest distance between an atom of the substrate and one of the film.", "interface_dipole_eV": "How far joining raises the film's levels against the substrate's, from where a common vacuum level puts them.", "standard_errors": "Rough allowances for tied endings, a field in a slab, charge in r²SCAN's bands or a semimetal's gap on the k-mesh. They aren't statistical, and leave out the method's own error."}, "search": ["the learned potential PET-MAD, with D3's dispersion, relaxed 32 placings, and has a work of separation of 0.80 J/m² for this one", "TiS₂ ends, before relaxing and in one cell of its face, in S, Ti at 1.4 Å, S at 2.8 Å", "SrZn₂P₂ ends, before relaxing and in one cell of its face, in Zn, P at 0.7 Å, Sr at 2.6 Å"], "other_endings": [], "bonding": "shortest distance across 2.63 Å (Zn–S, the film's atom first); contacts within 1.17 times their covalent radii and 0.7 Å of both atoms' shortest: Zn–S 7.4 per nm² at 2.63–2.64 Å", "structure": {"cell_A": [[6.824, 0.0, 0.0], [-3.412, 5.91, 0.0], [0.0, 0.0, 64.0]], "symbols": "S Ti S S Ti S S Ti S S Ti S S Ti S S Ti S S Ti S S Ti S S Ti S S Ti S S Ti S S Ti S S Ti S S Ti S S Ti S S Ti S Zn P Sr P Zn Zn P Sr P Zn Zn P Sr P Zn Zn P Sr P Zn Zn P Sr P Zn Zn P Sr P Zn Zn P Sr P Zn Zn P Sr P Zn Zn P Sr P Zn Zn P Sr P Zn Zn P Sr P Zn Zn P Sr P Zn", "substrate_atoms": 48, "positions_from_the_learned_potential_A": [[1.7, 0.98, 7.43], [3.41, 5.9, 8.84], [-0.0, 1.97, 10.25], [1.71, 0.98, 13.16], [0.0, 0.0, 14.56], [-0.0, 1.97, 15.97], [1.71, 0.98, 18.88], [0.0, 0.0, 20.29], [-0.0, 1.97, 21.69], [1.71, 1.03, 24.6], [-0.0, 0.01, 25.98], [-0.03, 2.05, 27.46], [-0.0, 3.93, 7.43], [5.11, 2.94, 8.84], [-1.71, 4.92, 10.25], [-0.0, 3.94, 13.16], [-1.71, 2.96, 14.56], [-1.71, 4.93, 15.97], [-0.0, 3.94, 18.88], [-1.71, 2.96, 20.29], [-1.71, 4.93, 21.69], [0.0, 3.95, 24.6], [-1.7, 2.98, 25.98], [-1.71, 4.96, 27.34], [5.12, 0.98, 7.43], [-0.0, 5.9, 8.84], [3.41, 1.97, 10.25], [5.12, 0.98, 13.16], [3.41, -0.0, 14.56], [3.41, 1.97, 15.97], [5.12, 0.98, 18.88], [3.41, -0.0, 20.29], [3.41, 1.97, 21.69], [5.11, 1.02, 24.59], [3.39, 0.03, 25.98], [3.38, 1.95, 27.45], [3.41, 3.93, 7.43], [1.7, 2.94, 8.84], [1.7, 4.92, 10.25], [3.41, 3.94, 13.16], [1.71, 2.96, 14.56], [1.71, 4.93, 15.97], [3.41, 3.94, 18.88], [1.71, 2.96, 20.29], [1.71, 4.93, 21.69], [3.39, 3.97, 24.6], [1.69, 2.99, 26.0], [1.76, 4.95, 27.45], [5.1, 1.03, 56.57], [2.83, 4.96, 56.19], [0.56, 1.03, 54.08], [5.11, 1.03, 52.11], [2.83, 4.96, 51.41], [5.1, 1.03, 49.58], [2.83, 4.97, 48.88], [0.56, 1.03, 46.89], [5.11, 1.03, 44.91], [2.83, 4.96, 44.2], [5.1, 1.03, 42.37], [2.83, 4.97, 41.67], [0.56, 1.03, 39.68], [5.11, 1.03, 37.7], [2.83, 4.96, 36.99], [5.1, 1.03, 35.16], [2.83, 4.97, 34.49], [0.57, 1.0, 32.43], [5.11, 1.02, 30.56], [2.76, 4.96, 29.85], [1.69, 3.0, 56.57], [2.83, 1.02, 56.19], [3.97, 3.0, 54.08], [1.69, 3.0, 52.11], [2.83, 1.02, 51.41], [1.69, 3.0, 49.58], [2.83, 1.03, 48.88], [3.97, 3.0, 46.89], [1.69, 3.0, 44.91], [2.83, 1.02, 44.2], [1.69, 3.0, 42.37], [2.83, 1.03, 41.67], [3.97, 3.0, 39.68], [1.69, 3.0, 37.7], [2.83, 1.02, 36.99], [1.69, 3.0, 35.16], [2.83, 1.03, 34.49], [3.98, 3.02, 32.43], [1.69, 2.99, 30.56], [2.86, 1.08, 29.86], [-1.72, 4.97, 56.57], [-0.58, 2.99, 56.19], [0.56, 4.97, 54.08], [-1.72, 4.97, 52.11], [-0.58, 2.99, 51.41], [-1.72, 4.97, 49.58], [-0.58, 3.0, 48.88], [0.56, 4.97, 46.89], [-1.72, 4.97, 44.91], [-0.58, 2.99, 44.2], [-1.72, 4.97, 42.37], [-0.58, 3.0, 41.67], [0.56, 4.97, 39.68], [-1.72, 4.97, 37.7], [-0.58, 2.99, 36.99], [-1.72, 4.97, 35.16], [-0.58, 2.99, 34.49], [0.53, 4.96, 32.43], [-1.72, 4.96, 30.38], [-0.55, 2.93, 29.86]], "relaxed_positions_A": [[1.7, 0.98, 7.43], [3.41, 5.9, 8.84], [-0.0, 1.97, 10.25], [1.71, 0.98, 13.16], [0.0, 0.0, 14.56], [0.0, 1.97, 15.97], [1.71, 0.98, 18.88], [0.0, 0.0, 20.29], [0.0, 1.97, 21.69], [1.71, 1.03, 24.59], [-0.01, 0.0, 25.98], [-0.02, 2.03, 27.44], [-0.0, 3.93, 7.43], [5.11, 2.94, 8.84], [-1.71, 4.92, 10.25], [0.0, 3.94, 13.16], [-1.71, 2.96, 14.56], [-1.71, 4.93, 15.97], [0.0, 3.94, 18.88], [-1.71, 2.96, 20.29], [-1.71, 4.93, 21.69], [0.01, 3.95, 24.59], [-1.69, 2.98, 25.97], [-1.71, 4.95, 27.33], [5.12, 0.98, 7.43], [-0.0, 5.9, 8.84], [3.41, 1.97, 10.25], [5.12, 0.98, 13.16], [3.41, 0.0, 14.56], [3.41, 1.97, 15.97], [5.12, 0.98, 18.88], [3.41, 0.0, 20.29], [3.41, 1.97, 21.69], [5.11, 1.01, 24.59], [3.39, 0.04, 25.97], [3.38, 1.96, 27.44], [3.41, 3.93, 7.43], [1.7, 2.94, 8.84], [1.7, 4.92, 10.25], [3.41, 3.94, 13.16], [1.71, 2.96, 14.56], [1.71, 4.93, 15.97], [3.41, 3.94, 18.88], [1.71, 2.96, 20.29], [1.71, 4.93, 21.69], [3.39, 3.96, 24.59], [1.7, 2.98, 25.98], [1.74, 4.95, 27.44], [5.1, 1.02, 56.61], [2.83, 4.96, 56.23], [0.55, 1.02, 54.12], [5.11, 1.02, 52.15], [2.83, 4.96, 51.45], [5.1, 1.02, 49.62], [2.83, 4.96, 48.92], [0.56, 1.02, 46.93], [5.11, 1.02, 44.95], [2.83, 4.96, 44.24], [5.1, 1.02, 42.41], [2.83, 4.96, 41.71], [0.56, 1.02, 39.72], [5.11, 1.02, 37.74], [2.83, 4.96, 37.03], [5.1, 1.02, 35.2], [2.83, 4.96, 34.52], [0.56, 1.0, 32.48], [5.1, 1.02, 30.56], [2.77, 4.96, 29.87], [1.69, 2.99, 56.61], [2.83, 1.02, 56.23], [3.97, 2.99, 54.12], [1.69, 2.99, 52.15], [2.83, 1.02, 51.45], [1.69, 2.99, 49.62], [2.83, 1.02, 48.92], [3.97, 2.99, 46.93], [1.69, 2.99, 44.95], [2.83, 1.02, 44.24], [1.69, 2.99, 42.41], [2.83, 1.02, 41.71], [3.97, 2.99, 39.72], [1.69, 2.99, 37.74], [2.83, 1.02, 37.03], [1.69, 2.99, 35.2], [2.83, 1.02, 34.52], [3.98, 3.01, 32.48], [1.69, 2.99, 30.58], [2.86, 1.08, 29.87], [-1.72, 4.96, 56.61], [-0.58, 2.99, 56.23], [0.55, 4.96, 54.12], [-1.72, 4.96, 52.15], [-0.58, 2.99, 51.45], [-1.72, 4.96, 49.62], [-0.58, 2.99, 48.92], [0.56, 4.96, 46.93], [-1.72, 4.96, 44.95], [-0.58, 2.99, 44.24], [-1.72, 4.96, 42.41], [-0.58, 2.99, 41.71], [0.56, 4.96, 39.72], [-1.72, 4.96, 37.74], [-0.58, 2.99, 37.03], [-1.72, 4.96, 35.2], [-0.58, 2.99, 34.52], [0.53, 4.96, 32.48], [-1.72, 4.96, 30.37], [-0.54, 2.94, 29.87]], "largest_force_eV_per_A": 0.04}, "notes_on_the_results": {"warnings": ["In r²SCAN's narrower gaps the two crystals' bands overlap, so charge that passes between them may make the offsets too small."]}, "run_times": ["structure search with the learned potential PET-MAD and D3 (108 atoms): 169 s on 16 vCPUs (AMD EPYC).", "r²SCAN+rVV10 potentials and edges of a bulk crystal in our DFT code, 2 runs (3 to 5 atoms): 5 to 9 s each on 16 vCPUs (AMD EPYC, Intel Xeon).", "HSE06 band edges of a bulk crystal in our DFT code, 2 runs (3 to 5 atoms): 10 to 12 s each on 16 vCPUs (Intel Xeon).", "r²SCAN+rVV10 relaxation of a slab in our DFT code, 3 runs (48 to 108 atoms): 19 to 501 s each on 16 vCPUs (AMD EPYC, Intel Xeon).", "r²SCAN+rVV10 single point of a slab in our DFT code, 3 runs (48 to 108 atoms): 13 to 106 s each on 16 vCPUs (AMD EPYC)."]}